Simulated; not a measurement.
{"formula": "Sn(SO3)2", "space_group": "P2_1/c", "property": "orbital make-up of the electronic states", "method": {"name": "r²SCAN, with Löwdin's projections of the states", "program": "our DFT code", "known_error": "In our tests on 61 crystals, our DFT code and VASP agreed within 0.05 eV on a centre and 1 point on a share nine times in ten, but another choice of orbitals often changes a share by 10 to 60% of itself, and typically moves a centre by 0.1 eV, or by 0.3 for an early metal's d and 0.7 for a metal's p."}, "notes": ["Our DFT code projects the states on free atoms' orbitals, made orthogonal by Löwdin's method, and our own script averages over energy, so counts and shares are approximate.", "A shell's centre is the mean energy of the middle 80% of its filled states, over all its element's atoms, and its marks are the means around their 10% and 90% points. Its count includes its share of the bonds, so a formally empty shell has one too.", "Energies are from the valence-band top, and states are counted down to −12 eV, or −17 for Sn 5s. A shell may have gaps between its marks, so its centre is a mean and needn't be a level. Weight in a distant band can pull a mark far out, and the centre too.", "The shares of the highest filled and the lowest empty state are means over any states that are degenerate with them. Those within 0.3 eV can differ, since a flatter band nearby can outweigh that state.", "The rest of the states lies in shells that aren't named, such as most elements' outer s, or in no orbital, as between the atoms.", "These states are calculated without spin–orbit coupling, which would split Sn 5p.", "The remaining notes are on the crystal's structure and ground state.", "The gap in r²SCAN is typically 20 to 30% too narrow, by our tests."], "caution": "Some of these results are doubtful; see the notes after them.", "values": {"filled_shells": {"Sn 5s": {"electrons_per_atom": 0.7, "centre_eV": -8.77, "lower_mark_eV": -12.0, "upper_mark_eV": -3.1}, "Sn 5p": {"electrons_per_atom": 1.0, "centre_eV": -6.43, "lower_mark_eV": -10.9, "upper_mark_eV": -1.9}, "S 3p": {"electrons_per_atom": 2.1, "centre_eV": -5.29, "lower_mark_eV": -8.0, "upper_mark_eV": -0.5}, "O 2p": {"electrons_per_atom": 4.9, "centre_eV": -3.72, "lower_mark_eV": -8.2, "upper_mark_eV": -1.1}}, "shares_within_0.3_eV_of_the_valence_band_top_percent": {"O 2p": 59, "S 3p": 21, "Sn 5p": 1, "Sn 5s": 1, "the rest": 19}, "shares_within_0.3_eV_of_the_conduction_band_bottom_percent": {"Sn 5s": 44, "O 2p": 19, "S 3p": 15, "Sn 5p": 1, "the rest": 22}, "shares_of_the_highest_filled_state_percent": {"O 2p": 59, "S 3p": 21, "Sn 5s": 1, "the rest": 19}, "shares_of_the_lowest_empty_state_percent": {"Sn 5s": 45, "O 2p": 17, "S 3p": 15, "the rest": 22}}, "structure": {"cell": {"a": 4.734, "b": 8.421, "c": 7.083, "beta": 114}, "sites": [["Sn", "2a", 0, 0, 0], ["S", "4e", 0.3432, 0.1589, 0.7092], ["O", "4e", 0.0859, 0.0769, 0.7522], ["O", "4e", 0.2746, 0.1619, 0.2107], ["O", "4e", 0.3693, 0.6511, 0.581]], "relaxed_in": "r²SCAN", "starting_structure": "a guess, made by putting other elements into another crystal's structure, and relaxing or resizing it with learned potentials"}, "ground_state": {"method": "r²SCAN", "program": "our DFT code", "energy_above_hull_meV_per_atom": 53, "magnetic_order": "none"}, "notes_on_the_results": {"notes": ["What a shell has below the lowest energy that is counted, as in the 2s bands of N, O and F, is left out, so its count can be short. That limit may run through a band here, so the marks and centres of Sn 5p may depend on it."]}, "run_times": {"this_property": ["Our DFT code, r²SCAN single point with density of states (18 atoms, 72 k-points, 756-point k-mesh for the density of states): 30 s on 16 vCPUs (AMD EPYC)."]}}